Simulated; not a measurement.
{"film": "amorphous In–Ga–Zn oxide (In:Ga:Zn = 2:3:1)", "defect": "a doubly ionised oxygen vacancy", "series": "Oxygen vacancies in whole cells of amorphous In–Ga–Zn oxides, from film to film", "method": "Plane-wave PAW DFT in our DFT code, at the one k-point (¼, ¼, ¼) and at the film's own fixed lattice. r²SCAN found the structures, with the middle of a smooth cutoff at 330 eV in the searches and then at 540 eV. HSE06, DD-PBE0 and HISS are single points at those structures, at 510 eV. DD-PBE0 has 1/ε∞ = 0.282 of exact exchange, by the film's calculated ε∞, and HISS is a double range-separated hybrid. An even number of electrons was relaxed without spin, and then tested for a lower magnetic state in r²SCAN, but not in the hybrids. \"HSE06, relaxed\" has each structure converged again in HSE06. The search alone was at the k-point (½, ½, ½). A site is named by the metals about its O in the perfect film. A vacancy's site is the O's place that is left over when all O are matched to those by the least movement. The vacancy was relaxed at every O, and again with each near O halfway into it. Further starts came from a learned potential, which relaxed nine hard shakes at every O, and annealed the 16 lowest sites for 16 ps at up to 900 K. The neutral vacancy was relaxed at every O and about the lowest ionised forms, with metals drawn together, but had no anneal of its own, which may raise the level. A neutral form counts only if it keeps its electrons, though one that gives them to the conduction band may lie lower. A minimum or a hop wasn't kept if its atoms that move over 0.5 Å (16 or more, for a neutral form) form a chain across the cell, and so join their own images. A glass can relax for good when it's disturbed. So at low or limiting minima the defect was undone and the film relaxed, and any gain of over 0.05 eV was added back there, and at each minimum that is nearer to that film than to the first. That test can miss a gain, so a low site may still owe some of its depth to one. It can also find a gain that a form hadn't taken, which puts that form too high. A vacancy's O was put back in its own place and in other holes, 24 of them for the lowest sites. Hops between those minima were then tried in rounds, the likeliest to carry the flow first, by nudged elastic bands, and each saddle was converged and relaxed down both sides. It gets the lesser of their gains, and lies no lower than either. A converged elastic band also joins its own ends, at its top, and a low one that failed to was run longer, with twice the images. A band can step over a narrow saddle or a gain, or pass through a minimum or a hop that spans the cell, and so may join its ends too low. A minimum's chain across the cell was counted from the first film. But once the search had ended, up to two refused minima of charge +2 were tested further, if they lay over 0.05 eV under the lowest and had no chain as counted from a film that had relaxed for good. Each was kept if it stayed that low after more tests for a gain, and also after allowing for its change against plain vacancies in a cell four times as large. A gain that those tests found was also added back at any kept minimum that is nearer to its film than to every earlier one. The long-range barrier is the top of the lowest way that was found from a site to its own periodic image, over the cell's lowest site, without the zero-point energy. The diffusivity D is that of one defect in equilibrium on the whole periodic network, as the mean of three axes. The search aims at the lowest way in any direction, so D is often that of one channel, which repeats from cell to cell. Rates are from harmonic transition-state theory with quantum modes and no thermal expansion, times Skodje and Truhlar's tunnelling factor for a parabolic barrier. A prefactor is one saddle's rate divided by exp(−barrier/kT), so it includes the zero-point energy, which the barrier leaves out. Every method's rate has r²SCAN's prefactor, in which any other mode within 15 cm⁻¹ of zero counts as 15. The modes are the whole cell's, at the search's settings. A site's share of the time includes its vibrations' free energy, and a rate from the lowest site counts only for that site's share. Only the sites and saddles that matter most were converged at 540 eV, and have their own hybrids and modes. The rest keep the search's energies, moved as those moved on average, though a hybrid can reorder them by a few tenths of an eV. A linear fit of ours, of the hybrids' energies to interatomic distances, then picked any further minima of charge +2 that a hybrid might put under the lowest, and up to three of those were converged too. One was passed over if it lay in another relaxed film, or if its own or a neighbour's undoing showed a gain in r²SCAN, or by that fit one of over half its depth in a hybrid. No value is the fit's. It also picked saddles to converge, where their assumed heights made a hybrid's way across seem too low or too high. A step's free energy is never taken as lower than that of either end. Where unconverged minima more than halved D in that way, the weightiest were converged too. A missed hop would make D too low, and a missed deeper site too high. A real film also has rarer and deeper sites than one cell, and other defects that trap, so fewer defects should move more slowly there. A formation energy has the Fermi level at the same method's conduction edge, with the atoms at rest, counts O from ½O₂ and H from ½H₂, and has Kumagai and Oba's correction for a charge's images, as the mean over the cell's converged structures at that charge. The level is the Fermi level at which the lowest forms that were found at the two charges tie, wherever they lie in the cell. It's counted from that edge, so one in the gap is negative. D is the vacancy's, as the net flow of O that it carries, and not a tracer's. D at the edge is for the Fermi level at the conduction edge, if the ionised vacancy freely becomes the cell's lowest neutral one, which is assumed not to move. That one's hops would raise it, and a lower neutral form would lower it. It leaves out the charge +1, and the change in vibrations between those two. In, Ga and Zn count as bonded to O within 2.65, 2.35 and 2.5 Å, and to H within 2.45, 2.2 and 2.25. A bond to O is broken or made if it passes that by 0.15 Å on both sides.", "film's_making": "The film is modelled by 8 cubic, periodic and stoichiometric cells of 174 atoms, with no surface and no hydrogen of their own. A learned potential cooled each from a melt, at 10 K/ps from 1,900 to 700 K, at no pressure. r²SCAN relaxed the cells to zero pressure, though a cube keeps a shear stress of about 1 GPa, and aged them: it put a vacancy (neutral, and +2) or a proton at each O, or a hydride beside each metal atom, relaxed, undid that and relaxed again, and kept any form that was over 0.04 eV lower with no O–O or metal–metal bond. A wider search can still find lower ones. A sputtered or ALD film isn't made so, and its structure may differ.", "known_errors": "An ionised vacancy's change fills much of so small a cell, so one cell's figures are rough. In six cells of different compositions, r²SCAN's search went on with more starts at every O, about 65% more hops and a longer anneal at 1,000 K. That found a lower way across in three, by 0.10 to 0.32 eV, and moved the barrier by 0.13 eV (root mean square; 9%) and D at 300 °C by 0.9 of a decade. In 12 cells the lowest site and the two weightiest saddles were converged again in a cell eight times as large, in r²SCAN at the lower cutoff and with no new search. The heights of 19 saddles moved by 0.27 eV (root mean square; 19% of the mean barrier), and by up to 0.8, while 5 didn't converge. None of those cells was of lowered density. A minimum that is nearer to several relaxed films than to the first takes the greatest of their gains, which may be too much. At the search's own sites every method takes r²SCAN's gain, which the lowest has in about a third of the cells. Some of a site's depth in a hybrid may be a gain of the film's that r²SCAN lacks. The remaining tests were of single hops in such films. At the full cutoff and with opposite finite differences, 12 hops' r²SCAN prefactors moved by 0.08 of a decade (root mean square; 20%), but the harmonic approximation itself wasn't tested. At the same structures, 31 r²SCAN barriers differed in VASP by 0.05 eV (root mean square; 6%). Against the RPA at the same structures, 36 barriers of defects with H were on average 12% lower in r²SCAN, and 7 to 8% in HSE06 and DD-PBE0, while HISS's scattered by 12%. For 24 of bare vacancies, the root mean square difference was 5% in HSE06 and DD-PBE0, 10% in r²SCAN and 14% in HISS.", "lab_check": "We found no measured barrier or rate that is known to be this defect's, so these values are unchecked. Models of films' anneals and transistors' drift that were built on like calculations have missed their tests against measurements.", "cell": {"name": "cell 7", "atoms": "In24 Ga36 Zn12 O102", "side_Å": 12.98, "film's_density_g/cm³": 5.81, "defects_per_cm³": "5e+20"}, "search": "774 relaxations and 675 tried hops gave 519 minima and 319 saddles that were kept. Of those, 2 sites and 7 tops were converged at 540 eV and kept, which in r²SCAN at 300 °C have 99% of the defect's time and 45% of the resistance. The main ones are given.", "lowest_sites": [{"site": "O 108 (InGa2Zn)", "film's_change": {"furthest_move": "O by 0.94 Å", "move_over_0.5_Å": "8 O, 5 Ga and 1 In", "bonds_broken": "2 In–O, 3 Ga–O and 1 Zn–O", "bonds_made": "3 In–O, 2 Ga–O and 4 Zn–O"}, "over_the_lowest_eV": {"r²SCAN": 0.0, "HSE06": 0.0, "DD-PBE0": 0.0, "HISS": 0.0, "HSE06, relaxed": 0.0}, "share_of_the_defect's_time_in_r²SCAN": {"100 °C": "99%", "400 °C": "92%"}}, {"site": "O 108 (InGa2Zn)", "film's_change": {"furthest_move": "O by 0.94 Å", "move_over_0.5_Å": "5 O, 2 Ga and 1 In", "bonds_broken": "1 In–O and 1 Ga–O", "bonds_made": "2 In–O, 2 Ga–O and 2 Zn–O"}, "over_the_lowest_eV": {"r²SCAN": 0.14, "HSE06": 0.21, "DD-PBE0": 0.23, "HISS": 0.28, "HSE06, relaxed": 0.14}, "share_of_the_defect's_time_in_r²SCAN": {"100 °C": "1%", "400 °C": "6%"}}], "lowest_way_across_in_r²SCAN": {"steps": 10, "sites": "O 92 (InGa2), O 116 (In2Zn), O 92 (InGa2), O 87 (InGa2), O 99 (Ga2Zn), O 92 (InGa2)"}, "limiting_steps": [{"step": "the film rearranges about the defect", "top": "a saddle", "sites": ["InGa2"], "O_moves_Å": 0.41, "film's_change": {"furthest_move": "Ga by 1.51 Å", "move_over_0.5_Å": "2 Ga and 2 O", "bonds_broken": "1 Ga–O", "bonds_made": "4 Ga–O"}, "moving_O's_metals": "Ga at 1.80 Å (4 O), Ga at 2.09 Å (5 O), Zn at 2.15 Å (5 O)", "atoms_within_3.5_Å_of_the_moving_O_xyz": "O 0.00 0.00 0.00; Ga -0.48 1.31 -1.12; Ga -0.45 1.11 1.71; Zn 1.94 -0.88 -0.32; Ga -0.57 -1.84 -1.69; O -0.88 2.48 0.42; O 1.23 -2.26 0.95; O 1.19 0.55 2.51; O 1.19 -1.50 -2.10; O -1.87 0.08 2.17; O 0.91 1.57 -2.29; Ga 1.51 -1.33 2.52; O 3.22 0.43 0.54; O -1.58 -2.84 -0.60; O -1.52 -0.83 -2.82; O -2.07 1.80 -1.95; Ga 2.54 1.63 1.76", "imaginary_wavenumber_cm⁻¹": 143, "over_the_lowest_site_eV": {"r²SCAN": 1.58, "HSE06": 1.88, "DD-PBE0": 1.97, "HISS": 2.24, "HSE06, relaxed": 1.83}, "prefactor_from_r²SCAN's_lowest_site_THz": {"100 °C": 560.0, "200 °C": 350.0, "300 °C": 280.0, "400 °C": 240.0}, "share_of_the_network's_resistance_in_r²SCAN": {"100 °C": "76%", "400 °C": "30%"}, "sets_the_barrier_in": ["r²SCAN"], "notes": ["Here or in a minimum beside it the film itself has relaxed for good, for which 0.19 eV, from the search, was added to every method's energy."]}, {"step": "O moves into the vacancy", "top": "a saddle", "sites": ["InGaZn", "In2GaZn"], "O_moves_Å": 1.61, "film's_change": {"furthest_move": "O by 1.74 Å", "move_over_0.5_Å": "5 O, 2 In and 1 Ga", "bonds_broken": "3 In–O and 1 Zn–O", "bonds_made": "3 In–O, 1 Ga–O and 1 Zn–O"}, "moving_O's_metals": "Ga at 1.87 Å (4 O), In at 2.14 Å (5 O), In at 2.46 Å (6 O), In at 2.50 Å (6 O)", "atoms_within_3.5_Å_of_the_moving_O_xyz": "O 0.00 0.00 0.00; Ga 1.46 1.16 -0.05; In -0.55 0.72 1.94; In 0.89 -2.09 0.94; In -1.81 -1.00 -1.42; O -1.06 -2.40 0.09; O 1.62 1.21 1.85; O 2.19 0.69 -1.68; O -0.65 -1.36 2.54; O -0.82 0.18 -2.98; O -2.51 1.27 1.42; Zn -1.33 1.97 -2.39; O 1.54 3.01 -0.07; O 2.96 -1.72 0.50", "imaginary_wavenumber_cm⁻¹": 40, "over_the_lowest_site_eV": {"r²SCAN": 1.67, "HSE06": 1.8, "DD-PBE0": 1.83, "HISS": 1.92, "HSE06, relaxed": 1.8}, "prefactor_from_r²SCAN's_lowest_site_THz": {"100 °C": 13.0, "200 °C": 13.0, "300 °C": 13.0, "400 °C": 13.0}, "share_of_the_network's_resistance_in_r²SCAN": {"100 °C": "0%", "400 °C": "4%"}}, {"step": "O moves into the vacancy", "top": "a saddle", "sites": ["In2Zn", "In3"], "O_moves_Å": 2.14, "film's_change": {"furthest_move": "O by 2.14 Å", "move_over_0.5_Å": "3 O and 1 Zn", "bonds_broken": "1 In–O", "bonds_made": "1 In–O, 2 Ga–O and 1 Zn–O"}, "moving_O's_metals": "Zn at 1.86 Å (4 O), In at 1.97 Å (5 O)", "atoms_within_3.5_Å_of_the_moving_O_xyz": "O 0.00 0.00 0.00; Zn 0.12 -1.14 1.46; In 1.25 0.51 -1.43; O 0.42 0.45 2.74; Ga 0.84 1.98 1.84; O -0.24 2.01 -2.21; O -0.42 2.94 0.95; O 2.08 -1.85 1.42; O -2.66 0.72 1.61; O -0.35 -3.03 1.01; O 2.43 1.91 0.93; O 3.08 -0.59 -0.80; O 1.09 -0.91 -2.98; O -2.72 -1.92 -0.48; In 3.24 0.05 1.23", "imaginary_wavenumber_cm⁻¹": 116, "over_the_lowest_site_eV": {"r²SCAN": 1.49, "HSE06": 1.5, "DD-PBE0": 1.49, "HISS": 1.36, "HSE06, relaxed": 1.5}, "prefactor_from_r²SCAN's_lowest_site_THz": {"100 °C": 1.1, "200 °C": 1.4, "300 °C": 1.5, "400 °C": 1.6}, "share_of_the_network's_resistance_in_r²SCAN": {"100 °C": "0%", "400 °C": "1%"}}, {"step": "O moves into the vacancy", "top": "a saddle", "sites": ["In3", "InGaZn"], "O_moves_Å": 1.76, "film's_change": {"furthest_move": "O by 1.76 Å", "move_over_0.5_Å": "1 O and 1 Zn", "bonds_broken": "1 Zn–O", "bonds_made": "1 In–O and 1 Zn–O"}, "moving_O's_metals": "In at 1.96 Å (5 O), In at 2.04 Å (6 O)", "atoms_within_3.5_Å_of_the_moving_O_xyz": "O 0.00 0.00 0.00; In -0.80 1.28 -1.25; In 1.73 -0.98 0.46; O 0.65 -1.87 2.10; O -0.32 1.18 2.77; O -1.91 2.47 0.35; O 2.60 0.73 1.69; O 1.46 -2.79 -0.66; Ga -1.99 1.62 2.03; Ga 0.13 -0.55 3.23; In 1.26 2.39 1.97; O 2.96 -0.80 -1.33; O 0.40 3.04 -1.34; O -2.64 -0.14 2.09; Zn -0.82 -2.46 -2.21; Zn -0.63 -3.18 1.10", "imaginary_wavenumber_cm⁻¹": 102, "over_the_lowest_site_eV": {"r²SCAN": 1.75, "HSE06": 1.7, "DD-PBE0": 1.69, "HISS": 1.61, "HSE06, relaxed": 1.7}, "prefactor_from_r²SCAN's_lowest_site_THz": {"100 °C": 2.2, "200 °C": 2.6, "300 °C": 2.9, "400 °C": 3.1}, "share_of_the_network's_resistance_in_r²SCAN": {"100 °C": "0%", "400 °C": "0%"}, "sets_the_barrier_in": ["HSE06", "DD-PBE0", "HISS", "HSE06, relaxed"]}], "long-range_barrier_eV": {"r²SCAN": 1.58, "HSE06": 1.7, "DD-PBE0": 1.69, "HISS": 1.61, "HSE06, relaxed": 1.7}, "its_range_across_methods": {"eV": 0.12, "percent_of_their_mean": 7}, "that_barrier_plus_the_lowest_site's_formation_energy_eV": {"r²SCAN": 3.45, "HSE06": 3.69, "DD-PBE0": 4.55, "HISS": 4.56, "HSE06, relaxed": 3.82}, "plainly_relaxed_vacancies_over_the_lowest_site_in_r²SCAN_eV": {"least": 0.14, "median": 1.59}, "level_(+2/0)_between_the_lowest_forms,_from_the_conduction_edge_eV": {"r²SCAN": 0.46, "HSE06": 0.27, "DD-PBE0": -0.13, "HISS": 0.01, "HSE06, relaxed": 0.21}, "diffusivity": {"100 °C": {"log10_of_D_in_cm²/s": {"r²SCAN": -21.0, "HSE06": -24.5, "DD-PBE0": -24.6, "HISS": -23.7, "HSE06, relaxed": -24.0}, "range_in_decades": 3.6, "log10_of_D_at_the_edge": {"r²SCAN": -21.0, "HSE06": -24.5, "DD-PBE0": -28.2, "HISS": -23.9, "HSE06, relaxed": -24.0}}, "200 °C": {"log10_of_D_in_cm²/s": {"r²SCAN": -16.8, "HSE06": -19.4, "DD-PBE0": -19.6, "HISS": -19.0, "HSE06, relaxed": -19.0}, "range_in_decades": 2.8, "log10_of_D_at_the_edge": {"r²SCAN": -16.8, "HSE06": -19.4, "DD-PBE0": -22.5, "HISS": -19.2, "HSE06, relaxed": -19.0}}, "300 °C": {"log10_of_D_in_cm²/s": {"r²SCAN": -14.1, "HSE06": -16.0, "DD-PBE0": -16.3, "HISS": -16.0, "HSE06, relaxed": -15.8}, "range_in_decades": 2.2, "log10_of_D_at_the_edge": {"r²SCAN": -14.1, "HSE06": -16.0, "HSE06, relaxed": -15.8}}, "400 °C": {"log10_of_D_in_cm²/s": {"r²SCAN": -12.2, "HSE06": -13.7, "DD-PBE0": -13.9, "HISS": -13.8, "HSE06, relaxed": -13.5}, "range_in_decades": 1.7, "log10_of_D_at_the_edge": {"r²SCAN": -12.2, "HSE06": -13.7, "DD-PBE0": -15.9, "HISS": -14.0, "HSE06, relaxed": -13.5}}}, "Arrhenius_fit_of_D": {"activation_energy_eV": {"r²SCAN": 1.46, "HSE06": 1.79, "DD-PBE0": 1.77, "HISS": 1.64, "HSE06, relaxed": 1.76}, "log10_of_D0_in_cm²/s": {"r²SCAN": -1.2, "HSE06": -0.3, "DD-PBE0": -0.7, "HISS": -1.5, "HSE06, relaxed": -0.3}}, "notes": ["The defect was undone at 40 minima of charge +2, and gains of up to 0.49 eV were added back at 74 of all 519.", "The closing checks raised the way's top by 0.18 eV in r²SCAN, and no other way was tried after that."], "run_times": ["rough r²SCAN relaxations of a search, in our DFT code, 185 runs (174 atoms): 8 to 41 s each on one H200.", "rough r²SCAN searches for saddles, from guesses or nudged elastic bands, with their descents, in our DFT code, 225 runs (173 atoms): 30 to 170 s each on one H200.", "rough r²SCAN nudged elastic bands with twice the images, and their saddles and descents, in our DFT code, 2 runs (173 atoms): 61 to 88 s each on one H200.", "r²SCAN relaxation and single point, in our DFT code, 2 runs (173 atoms): 12 to 17 s each on one H200.", "single points in HSE06, DD-PBE0, HISS, with the search for lower states, in our DFT code, 9 runs (173 atoms): 36 to 54 s each on one H200.", "HSE06 relaxation and single point, in our DFT code, 2 runs (173 atoms): 22 to 31 s each on one H200.", "the whole cell's rough r²SCAN force constants, by finite differences, in our DFT code, 9 runs (173 atoms): 121 to 149 s each on one H200.", "r²SCAN saddle search and single point, in our DFT code, 7 runs (173 atoms): 13 to 18 s each on one H200.", "HSE06 saddle search and single point, in our DFT code, 7 runs (173 atoms): 27 to 41 s each on one H200.", "the molecule O₂ in each method, in our DFT code (2 atoms): 42 s on one H200."]}